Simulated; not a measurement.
{"property": "migration barrier, by several methods", "host": "AlAs", "host_structure": "zinc-blende", "defect": "interstitial Zr", "charge": 1, "unpaired_electrons": 3, "definition": "The highest point of the lowest path that was found on which the guest can travel without end in at least one direction, counted from the defect's lowest form (a form is a relaxed local minimum), at a fixed charge and spin. As for diffusion in equilibrium, the path needn't pass through that form, though a guest that starts there has to get out of it first. The guest may take a host atom's site while that atom stays beside it (within 3.3 Å for the lowest form, unless the path has a lower one, and about 4.7 Å on the way, or 0.3 Å more in the larger cell). It leaves out the energy to form the defect, and any trapping at others. That path is r²SCAN's, for travel in all three dimensions. A rough first look in r²SCAN tried the charges +4, +3, +2, +1 and 0. This one was taken as the lowest of those over part of the gap. It needn't be the stable one at a given Fermi level.", "in_every_method": "The structures are r²SCAN's, in fixed supercells on the host's r²SCAN lattice, and the other methods' values are at those. A method shares the doubts of those that it builds on. There is no zero-point, thermal or spin–orbit term, and the two functionals have no added dispersion term. The number of unpaired electrons is held. A charged cell has a uniform background, and no correction, which would nearly cancel in a barrier.", "check_against_measurements": "The measured barriers were of guests and vacancies, mostly in silicon, all under 2.1 eV, and none of a halogen. RPA+ and CCSD(T) came no nearer than r²SCAN. The search can miss a lower form or path, which no later method would mend, and a measured barrier can include trapping or be along a harder direction.", "methods": [{"method": "r²SCAN", "program": "dft", "how": "Plane-wave PAW DFT, on the host's r²SCAN lattice, with the supercell fixed and all atoms free. Forms were relaxed from many starts and joined by climbing-image elastic bands, in r²SCAN at 420 eV, in 64 sites with 2×2×2 k-points. The search then went on from its low forms and hops in 216 sites with one mean-value k-point. In all it took 156 relaxations and 100 bands in r²SCAN. r²SCAN's barrier is from single points on the deciding structures, at 520 eV with 2×2×2 k-points. Those runs were made earlier, and aren't among the times below.", "known_error": "It missed 20 measured barriers in covalent semiconductors by 0.11 eV on average (at worst 0.75 too low).", "doubts": ["Some of these results are doubtful; see the notes after them."], "barrier_eV": 2.31, "notes_on_the_results": {"doubts": ["If the spin changes on the way, to 1 unpaired electrons, the barrier in r²SCAN could be as low as 1.82 eV. The crossing between the spins wasn't calculated."]}}, {"method": "HSE06", "program": "dft", "how": "r²SCAN's value, plus the change from r²SCAN to HSE06 in self-consistent single points, in 64 sites at 520 eV with 2×2×2 k-points.", "known_error": "It missed 20 measured barriers in covalent semiconductors by 0.14 eV on average (at worst 0.76 too low).", "barrier_eV": 2.34}, {"method": "RPA+ on r²SCAN's orbitals", "program": "dft", "how": "r²SCAN's value, plus the change from r²SCAN to exact exchange with random-phase correlation and a local short-range correction, evaluated once on r²SCAN's orbitals. That is for the whole cell of 64 sites at 500 eV, without the cores' correlation, at the one k-point (½, ½, 0).", "known_error": "It missed 19 measured barriers in covalent semiconductors by 0.11 eV on average (at worst 0.78 too low). Another k-point moved its change by up to 0.24 eV in a test with a small gap, and by 0.03 or less in four others.", "barrier_eV": 2.41, "each_run_with_its_scf": ["26.7 minutes on 32 vCPUs, with 23 GiB", "46.3 minutes on 32 vCPUs, with 23 GiB"]}, {"method": "RPA+ on HSE06's orbitals", "program": "dft", "how": "HSE06's value, plus the change from HSE06 to exact exchange with random-phase correlation and a local short-range correction, evaluated once on HSE06's orbitals. That is for the whole cell of 64 sites at 500 eV, without the cores' correlation, at the one k-point (½, ½, 0).", "known_error": "It missed 20 measured barriers in covalent semiconductors by 0.11 eV on average (at worst 0.77 too low). Other k-points moved its change by up to 0.05 eV in five hops in Si and Ge.", "barrier_eV": 2.39, "each_run_with_its_scf": ["25.4 minutes on 32 vCPUs, with 36 GiB", "81.5 minutes on 32 vCPUs, with 36 GiB"]}, {"method": "CCSD(T) embedded in RPA+", "program": "dft", "how": "The value in RPA+ on HSE06's orbitals, plus the change when coupled cluster with singles, doubles and perturbative triples replaces it for a region around the defect, in the same cell and at the same k-point. It keeps about 8 to 11 virtual natural orbitals for each occupied one, with an MP2 correction for more. The rest of the crystal stays in RPA+.", "known_error": "It missed 20 measured barriers in covalent semiconductors by 0.11 eV on average (at worst 0.73 too low). A larger region or more virtual orbitals moved it by up to 0.03 eV in five simple closed-shell hops.", "why_null": "It wasn't run, since a region of whole shells, with all the nearest neighbours of the atoms that change, would have over about 33 occupied orbitals, the limit that was set for these machines' memory.", "barrier_eV": null}], "structures": {"about": "r²SCAN's places in the smaller cell, in Å, of the atoms near the change, at the minimum and then at the saddle, where like atoms are paired by nearness. The saddle needn't lie beside the minimum, so the arrows needn't show a single hop, and an atom's periodic image may be nearer to the guest than the place that is shown.", "unit_cell_ang": [[5.678, 0.0, 0.0], [0.0, 5.678, 0.0], [0.0, 0.0, 5.678]], "supercell_ang": [[0.0, -11.356, 0.0], [-11.356, 0.0, 0.0], [0.0, 0.0, -11.356]], "atoms": ["Zr 0.00 0.00 0.00 → -0.91 -1.24 -0.66", "Al -1.55 -1.55 -1.55 → -2.57 -0.23 -2.50", "As -2.92 -2.92 -2.92 → -2.66 -2.75 -2.67", "As 0.00 0.00 -2.87 → 0.01 0.08 -2.89", "As 0.00 -2.87 0.00 → 0.32 -3.28 0.28", "As -2.87 0.00 0.00 → -3.06 0.19 0.06", "Al -1.55 1.55 1.55 → -1.45 1.52 1.42", "Al 1.55 -1.55 1.55 → 1.55 -1.53 1.48", "Al 1.55 1.55 -1.55 → 1.41 1.45 -1.42", "Al -4.28 -1.40 -4.28 → -4.23 -1.47 -4.26", "Al -1.43 1.43 -4.26 → -1.42 1.50 -4.36", "Al -4.26 1.43 -1.43 → -4.44 1.57 -1.46", "As 0.00 0.00 2.87 → -0.03 -0.05 2.71", "As 2.87 0.00 0.00 → 2.81 -0.02 -0.01", "As 0.00 2.87 0.00 → 0.00 2.88 -0.01", "As -2.84 2.84 -2.84 → -2.85 2.87 -2.86", "As -5.68 0.00 -2.84 → -5.71 -0.01 -2.88", "As -2.84 0.00 -5.68 → -2.84 -0.01 -5.72"]}, "run_times": ["r²SCAN single point, in the DFT code, 2 runs (65 atoms): 58 to 71 s each on 16 vCPUs (Intel Xeon).", "HSE06 single point, in the DFT code, 2 runs (65 atoms): 609 to 705 s each on 16 vCPUs (Intel Xeon).", "RPA+ single point on r²SCAN's orbitals, in the DFT code, 2 runs (65 atoms): 1,602 to 2,778 s each on 32 vCPUs (Intel Xeon).", "RPA+ single point on HSE06's orbitals, in the DFT code, 2 runs (65 atoms): 1,523 to 4,891 s each on 32 vCPUs (AMD EPYC, Intel Xeon)."]}